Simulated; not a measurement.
{"formula": "Cs2Zr7CBr18", "space_group": "R-3", "property": "Bader charges", "method": {"name": "r²SCAN+rVV10, with Bader's analysis of the density", "program": "our DFT code", "known_error": "In our tests on over 100 crystals, our DFT code's and VASP's mean charges of an element differed by 0.01 e in the median, and by about 0.3 e at most, in perchlorates, where our DFT code's match a calculation with all the electrons."}, "notes": ["Sites are numbered by element in the order of the structure's list, and are given only where an element's atoms differ by 0.05 e or more.", "A Bader charge is not an oxidation state: in a salt it's usually smaller, and in an alloy it also counts how the atoms share the space.", "Our own script averages the atoms' charges, and gives any maximum of the density on a bond between two like atoms of a non-metal or metalloid to those atoms.", "The remaining notes are on the crystal's structure and ground state.", "Without a U, the gap in r²SCAN+rVV10 of a compound with moments on an open d shell can be several times too narrow.", "r²SCAN+rVV10 can choose the wrong magnetic order, or give one to a crystal that really has none."], "caution": "Some of these results are doubtful; see the notes after them.", "values": {"mean_charges_e": null}, "structure": {"cell": {"a": 9.988, "c": 27.508}, "sites": [["Cs", "6c", 0, 0, 0.277], ["Zr", "3a", 0, 0, 0], ["Zr", "18f", 0.0454, 0.205, 0.5477], ["C", "3b", 0, 0, 0.5], ["Br", "18f", 0.0366, 0.2377, 0.9428], ["Br", "18f", 0.0438, 0.2412, 0.1671], ["Br", "18f", 0.0521, 0.2392, 0.3881]], "relaxed_in": "r²SCAN+rVV10", "starting_structure": "a guess, made by putting other elements into another crystal's structure, and relaxing or resizing it with learned potentials"}, "ground_state": {"method": "r²SCAN+rVV10", "program": "our DFT code", "energy_above_hull_meV_per_atom": 0, "magnetic_order": "ferromagnetic", "kind_of_order_is_decided_in_this_method": false}, "notes_on_the_results": {"notes": ["A run for this analysis departs from the ground state's: a moment differs by 1.15 μB. So one of the two isn't converged, or they are in different states. For that reason its figures, which follow, don't count as the crystal's values.", "Bader charges, in e, as each element's mean: Cs +0.86, Zr +1.83, C −2.49 and Br −0.67.", "Where an element's atoms differ, their charges by site are: Zr1 +2.01 and Zr2 +1.80.", "The atoms' regions have mean volumes, in Å³, of: Cs 36.7, Zr 14.1, C 15.7 and Br 33.6.", "The remaining notes are on the crystal's structure and ground state.", "The magnetic order is undecided, since the lowest states are too close to rank with confidence.", "A distortion to a lower symmetry strains the crystal by up to 0.2% and shifts atoms by up to 0.03 Å, which is averaged out in the structure that is given."]}, "run_times": {"this_property": ["Our DFT code, r²SCAN+rVV10 single point with Bader charges (28 atoms, 60 k-points, spin-polarised): 4.3 min on 16 vCPUs (Intel Xeon)."]}}